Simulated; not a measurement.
{"subject": "Diffusion of C as an interstitial along the coincidence interface of NiAl(110) with O-terminated α-quartz SiO2(0001)", "series": ["Interstitials diffusing along the coincidence interface of NiAl(110) with O-terminated α-quartz SiO2(0001), in which the moving element changes", "Diffusion of C as an interstitial along interfaces of NiAl (CsCl type), in which the liner or cap changes"], "method": "Plane-wave PAW r²SCAN, at a cutoff of 540 eV, with no spin–orbit coupling, zero-point energy, tunnelling or entropy. The periodic cell has 320 sites and one defect, 8.6 Å from its images. Its size is fixed, as are the atoms at its second interface, 12.1 Å away through the NiAl and 10.9 Å on the other side. The perfect crystal's cell has 128 sites, and meshes that are about as dense. A learned potential proposed the defect's forms and the hops between them, some of several atoms at once, from 4.5 Å into the NiAl, where heights are negative, to 1.0 Å beyond the interface. The guest wasn't tried on the sites of the SiO2 or inside that, where it may lie lower. An optimiser of ours then relaxed on r²SCAN's forces the forms that might be lowest, and the forms and saddles of the lowest routes, aiming at 0.03 eV/Å, on 2 k-points and with a Gaussian smearing of 0.25 eV. Those runs had no spin. For some lesser hop it found only a path that stays under the route's top, and no saddle. Hops in which atoms pass from site to site in a ring round the cell, or that take an antisite about half its width from the rest of the defect, were left out. Each relaxed hop was traced from end to end, in steps that move no atom by more than about 1 Å, so a short one may have no points but its ends and its top. No frequencies were calculated. Each energy is a single point on 14 k-points, with a search for lower electronic states, extrapolated from a smearing of 0.15 eV. There the program solves a few k-points and interpolates to the rest, and the search's trials take a coarser mesh. The other methods are such single points on r²SCAN's deciding structures, on 14 k-points, scaled to their own volume of NiAl: PBEsol (510 eV, lengths × 0.9993) and RPBE (510 eV, lengths × 1.0186). Lengths, charges and moments are r²SCAN's. A route is a chain of hops that carries C on without end, at least partly along the named direction, and its migration barrier is its highest point over that defect's lowest form. Each migration barrier counts from the lowest state in its own cell, so where the interface binds the mover it can have a higher one than the crystal and still carry more.", "known_errors": "In random cases without a gap, a second search, twice as hard and on another potential, changed the easiest direction's value by 0.03 eV on average (2% of the mean value), and by over 0.1 eV in 4 of 32, and the other direction's by 0.02 eV on average (1% of the mean value), and by over 0.1 eV in 3 of 32. In tests, mostly of metals' grain boundaries, a new search in a cell of about twice the area changed the easiest direction's value by 0.15 eV on average (8% of the mean value), and by over 0.1 eV in 7 of 12, and the other direction's by 0.13 eV on average (6% of the mean value), and by over 0.1 eV in 3 of 11. One ordered boundary or interface at 0 K isn't a real one, which is more disordered and has many routes.", "lab_check": "This sort missed its lab check, of activation energies along wires' interfaces. Differences between liners or caps were off by 0.39 eV, or 128% of their measured size. Real liners and caps are often amorphous, and ours are crystals.", "clean_interface": {"method": "r²SCAN", "surface_cells_of_wire_and_partner": [15, 8], "angle_between_their_shortest_lattice_vectors_deg": 30.0, "wire_strain_percent": 0, "partner_principal_strains_percent": [2.9, 0.8], "wire_thickness_A": 12.1, "partner_thickness_A": 10.9, "wire_atoms_in_a_full_layer": 30, "wire_atoms_added_at_the_interface": 4, "wires_outer_layers": [{"atoms": 5, "spacing_from_the_partners_first_layer_A": 0.46}, {"atoms": 29, "spacing_from_the_partners_first_layer_A": 2.39}], "pairs_across_the_interface": {"Al-O": {"shortest_A": 1.72, "within_2.24_A": {"pairs_per_nm2": 14.4, "mean_A": 1.88}}, "Al-Si": {"shortest_A": 2.82}, "Ni-O": {"shortest_A": 2.18, "within_2.28_A": {"pairs_per_nm2": 1.1, "mean_A": 2.21}}, "Ni-Si": {"shortest_A": 3.21}}, "work_of_separation_J_m2": 5.68, "parted_face": "The faces keep the interface's own arrangement or number of atoms, so they aren't both perfect.", "work_of_adhesion_against_a_perfect_face_J_m2": 5.0, "work_of_parting_one_layer_within_the_wire_J_m2": 3.37, "bonds_that_the_partners_bare_face_formed_A": {"O-O": [1.44, 1.61, 1.61, 1.61, 1.61, 1.62, 1.62]}, "partner": "Every layer of it has distorted, by 0.31 to 1.19 Å.", "found_by": "learned potentials' searches over translations and the number of the wire's formula units, with the lowest forms relaxed in r²SCAN. The orientation and termination were chosen, and the interface was kept sharp.", "antisites": "The clean interface already has Ni on sites of the crystal's Al (1.3 to 1.6 Å from the plane). Sites here are named by their atoms in the clean cell. So a guest or vacancy in such an atom's place is really on the other sublattice, and its binding includes that antisite's removal, while the other element in its place restores the crystal's order."}, "in_the_perfect_crystal": [{"defect": "C as an interstitial", "searched": {"PET-MAD": {"starts": 23, "forms": 2, "paths": 14}, "r²SCAN": {"forms": 2, "paths": 1}}, "forms": [{"form": "A", "C": {"neighbours_A": {"Al": [1.86, 1.86], "Ni": [1.95, 1.95, 1.95, 1.95]}, "next_atom_beyond_those_A": 3.22, "Voronoi_volume_A3": 7.1}, "over_the_lowest_form_eV": {"r²SCAN": 0.0}}, {"form": "B", "C": {"neighbours_A": {"Ni": [1.8, 1.8], "Al": [2.04, 2.04, 2.04, 2.04]}, "next_atom_beyond_those_A": 3.25, "Voronoi_volume_A3": 7.5, "Bader_charge_e": -2.45}, "over_the_lowest_form_eV": {"r²SCAN": 0.06}}], "main_hops": [{"hop": 1, "between_forms": ["B", "A"], "atoms_that_move_A": [["C", 1.43]], "C_at_the_top": {"neighbours_A": {"Ni": [1.85, 1.85], "Al": [1.92, 1.92]}, "next_atom_beyond_those_A": 2.41, "Voronoi_volume_A3": 7.9, "Bader_charge_e": -2.09}, "top_over_its_two_ends_eV": {"r²SCAN": [0.37, 0.43]}, "top_over_the_lowest_form_eV": {"r²SCAN": 0.43}}], "lowest_route_in_any_direction": {"hops_in_a_repeat": 2, "repeat_A": 2.86, "highest_hop": 1, "migration_barrier_eV": {"r²SCAN": 0.43, "PBEsol": 0.42, "RPBE": 0.41}}}], "at_the_interface": [{"defect": "C as an interstitial", "searched": {"PET-MAD": {"starts": 224, "forms": 138, "paths": 582}, "r²SCAN": {"forms": 36, "paths": 16, "further_tops_looked_at": 23}}, "forms": [{"form": "A", "C": {"height_A": -1.17, "neighbours_A": {"Ni": [1.77, 1.79, 1.8], "Al": [2.14, 2.16]}, "next_atom_beyond_those_A": 2.8, "Voronoi_volume_A3": 9.6}, "atoms_between_sites": ["Al", "C"], "host_atoms_well_off_their_sites": 1, "over_the_lowest_form_eV": {"r²SCAN": 0.0}}, {"form": "B", "C": {"height_A": -1.15, "neighbours_A": {"Ni": [1.77, 1.8, 1.81], "Al": [2.13, 2.17]}, "next_atom_beyond_those_A": 2.79, "Voronoi_volume_A3": 9.1}, "atoms_between_sites": ["Al", "C"], "host_atoms_well_off_their_sites": 1, "over_the_lowest_form_eV": {"r²SCAN": 0.01}}, {"form": "C", "C": {"height_A": -1.16, "neighbours_A": {"Ni": [1.77, 1.8, 1.8], "Al": [2.12, 2.16]}, "next_atom_beyond_those_A": 2.79, "Voronoi_volume_A3": 9.1}, "over_the_lowest_form_eV": {"r²SCAN": 0.09}}, {"form": "D", "C": {"height_A": -1.13, "neighbours_A": {"Ni": [1.78, 1.81], "Al": [2.02, 2.05, 2.16]}, "next_atom_beyond_those_A": 2.93, "Voronoi_volume_A3": 9.9}, "over_the_lowest_form_eV": {"r²SCAN": 0.11}}, {"form": "E", "C": {"height_A": -0.58, "neighbours_A": {"Ni": [1.77, 1.91, 1.97], "Al": [1.98, 2.17]}, "next_atom_beyond_those_A": 2.79, "Voronoi_volume_A3": 10.3}, "atoms_between_sites": ["Al", "C"], "host_atoms_well_off_their_sites": 1, "over_the_lowest_form_eV": {"r²SCAN": 0.11}}, {"form": "F", "C": {"height_A": -1.9, "neighbours_A": {"Ni": [1.91, 1.94, 1.99, 2.02], "Al": [1.95, 2.06]}, "next_atom_beyond_those_A": 2.83, "Voronoi_volume_A3": 8.2, "Bader_charge_e": -1.74}, "over_the_lowest_form_eV": {"r²SCAN": 0.35}}, {"form": "G", "C": {"height_A": -1.35, "neighbours_A": {"Ni": [1.9, 1.91, 1.99], "Al": [1.97, 1.99]}, "next_atom_beyond_those_A": 2.49, "Voronoi_volume_A3": 8.7}, "over_the_lowest_form_eV": {"r²SCAN": 0.42}}, {"form": "H", "C": {"height_A": -2.0, "neighbours_A": {"Ni": [1.87, 1.96, 1.97], "Al": [1.94, 2.01]}, "next_atom_beyond_those_A": 2.95, "Voronoi_volume_A3": 10.3}, "over_the_lowest_form_eV": {"r²SCAN": 0.6}}, {"form": "I", "C": {"height_A": -0.82, "neighbours_A": {"Ni": [1.81, 1.82], "Al": [2.02, 2.11, 2.32]}, "next_atom_beyond_those_A": 3.03, "Voronoi_volume_A3": 11.5}, "atoms_between_sites": ["Al", "Al", "Al", "C", "O"], "host_atoms_well_off_their_sites": 4, "over_the_lowest_form_eV": {"r²SCAN": 0.75}}, {"form": "J", "C": {"height_A": -1.64, "neighbours_A": {"Ni": [1.89, 1.91, 2.12, 2.15], "Al": [1.98, 2.07]}, "next_atom_beyond_those_A": 3.22, "Voronoi_volume_A3": 9.4, "Bader_charge_e": -1.77}, "atoms_between_sites": ["Al", "Al", "Al", "C", "O"], "host_atoms_well_off_their_sites": 4, "over_the_lowest_form_eV": {"r²SCAN": 1.13}}], "main_hops": [{"hop": 1, "between_forms": ["J", "I"], "atoms_that_move_A": [["C", 1.14]], "C_at_the_top": {"height_A": -1.37, "neighbours_A": {"Ni": [1.84, 1.85], "Al": [1.97, 2.08]}, "next_atom_beyond_those_A": 2.49, "Voronoi_volume_A3": 11.0, "Bader_charge_e": -1.74}, "top_over_its_two_ends_eV": {"r²SCAN": [0.07, 0.44]}, "top_over_the_lowest_form_eV": {"r²SCAN": 1.19}}, {"hop": 2, "between_forms": ["F", "H"], "atoms_that_move_A": [["C", 1.65], ["Al", 0.95]], "C_at_the_top": {"height_A": -2.14, "neighbours_A": {"Ni": [1.89, 1.95], "Al": [1.94]}, "next_atom_beyond_those_A": 2.29, "Voronoi_volume_A3": 9.6}, "top_over_its_two_ends_eV": {"r²SCAN": [0.87, 0.63]}, "top_over_the_lowest_form_eV": {"r²SCAN": 1.23}}, {"hop": 3, "between_forms": ["D", "G"], "atoms_that_move_A": [["C", 2.51]], "C_at_the_top": {"height_A": -1.64, "neighbours_A": {"Ni": [1.81, 1.93, 2.28], "Al": [1.98, 2.32, 2.34]}, "next_atom_beyond_those_A": 2.72, "Voronoi_volume_A3": 9.8, "Bader_charge_e": -1.65}, "top_over_its_two_ends_eV": {"r²SCAN": [1.23, 0.92]}, "top_over_the_lowest_form_eV": {"r²SCAN": 1.34}}, {"hop": 4, "between_forms": ["E", "J"], "atoms_that_move_A": [["C", 2.03], ["O", 1.11], ["Al", 0.96]], "C_at_the_top": {"height_A": -1.72, "neighbours_A": {"Ni": [1.81, 1.93, 1.99], "Al": [2.0, 2.12]}, "next_atom_beyond_those_A": 2.5, "Voronoi_volume_A3": 8.6, "Bader_charge_e": -1.65}, "top_over_its_two_ends_eV": {"r²SCAN": [1.4, 0.38]}, "top_over_the_lowest_form_eV": {"r²SCAN": 1.51}}], "lowest_route_along_[001]": {"hops_in_a_repeat": 15, "repeat_A": {"[001]": 8.59, "[1-10]": 20.25}, "highest_hop": 4, "migration_barrier_eV": {"r²SCAN": 1.51, "PBEsol": 1.33, "RPBE": 1.52}}, "lowest_route_along_[1-10]": {"hops_in_a_repeat": 15, "repeat_A": {"[001]": 8.59, "[1-10]": 20.25}, "highest_hop": 4, "migration_barrier_eV": {"r²SCAN": 1.51, "PBEsol": 1.33, "RPBE": 1.52}}}], "result": {"in the perfect crystal": {"migration_barrier_eV": {"r²SCAN": 0.43, "PBEsol": 0.42, "RPBE": 0.41}}, "along [001]": {"migration_barrier_eV": {"r²SCAN": 1.51, "PBEsol": 1.33, "RPBE": 1.52}}, "along [1-10]": {"migration_barrier_eV": {"r²SCAN": 1.51, "PBEsol": 1.33, "RPBE": 1.52}}, "segregation_energy_eV_negative_if_bound": {"r²SCAN": -2.45, "PBEsol": -2.1, "RPBE": -2.32}, "easiest_top_over_the_lowest_state_in_the_perfect_crystal_eV": {"r²SCAN": -0.94, "PBEsol": -0.77, "RPBE": -0.81}, "easiest_direction_less_the_perfect_crystal_eV": {"r²SCAN": 1.08, "PBEsol": 0.91, "RPBE": 1.11}, "agreement": "The methods agree on the sign. In r²SCAN, PBEsol and RPBE the migration barrier is higher along the interface. They span 0.20 eV, or 18% of the largest.", "with_the_segregation_energy_counted": {"about": "That difference plus the segregation energy is the change in the activation energy of the flux that this defect carries, while it's dilute and in equilibrium with the perfect crystal. A strongly bound one soon fills its sites, and then gains less. Another defect may carry more.", "easiest_direction_less_the_perfect_crystal_eV": {"r²SCAN": -1.37, "PBEsol": -1.19, "RPBE": -1.22}, "agreement": "The methods agree on the sign. In r²SCAN, PBEsol and RPBE that flux has a lower activation energy along the interface. They span 0.18 eV, or 13% of the largest."}, "log10_rates": {"about": "The common logarithm of (kT/h) exp(−E/kT), per second, with that migration barrier as E. The prefactor is assumed, and entropies and correlation are left out, so it may be off by a few powers of ten. It's for a defect that is already there.", "at_100_C": {"easiest direction": {"r²SCAN": -7.5, "PBEsol": -5.1, "RPBE": -7.6, "spread": 2.5}, "perfect crystal": {"r²SCAN": 7.1, "PBEsol": 7.2, "RPBE": 7.4, "spread": 0.3}}, "at_400_C": {"easiest direction": {"r²SCAN": 1.8, "PBEsol": 3.2, "RPBE": 1.8, "spread": 1.4}, "perfect crystal": {"r²SCAN": 9.9, "PBEsol": 10.0, "RPBE": 10.1, "spread": 0.2}}}}, "structures": {"of": "C as an interstitial, at the interface, relaxed in r²SCAN", "cell_A": [[8.5906, 0.0, 0.0], [0.0, 20.2483, 0.0], [-0.2055, -1.1179, 22.9978]], "interface_at_z_A": 11.5, "symbols": "Ni Al Ni Al Ni Al Ni Al Ni Al Ni Al Ni Al Ni Al Ni Al Ni Al Ni Al Ni Al Ni Al Ni Al Ni Al Si Si Si Si Si Si Si Si O O O O O O O O O O O O O O O O Ni Al Ni Al Ni Al Ni Al Ni Al Ni Al Ni Al Ni Al Ni Al Ni Al Ni Al Ni Al Ni Al Ni Al Ni Al Ni Al Ni Al Ni Al Ni Al Ni Al Ni Al Ni Al Ni Al Ni Al Ni Al Ni Al Ni Al Ni Al Ni Al Ni Al Ni Al Ni Al Ni Al Ni Al Ni Al Ni Al Ni Al Ni Al Ni Al Ni Al Ni Al Ni Al Ni Al Ni Al Ni Al Ni Al Ni Al Ni Al Ni Al Ni Al Ni Al Ni Al Ni Al Ni Al Ni Al Ni Al Ni Al Ni Al Ni Al Ni Al Ni Al Ni Al Ni Al Ni Al Ni Al Ni Al Ni Al Ni Al Ni Al Ni Al Ni Al Ni Al Ni Al Ni Al Ni Al O O O O O O O O O O O O O O O O Si Si Si Si Si Si Si Si O O O O O O O O O O O O O O O O Si Si Si Si Si Si Si Si O O O O O O O O O O O O O O O O Si Si Si Si Si Si Si Si O O O O O O O O O O O O O O O O Si Si Si Si Si Si Si Si O O O O O O O O O O O O O O O O Al Ni Al Ni C", "lowest_form_A": [[7.41, 20.07, 0.19], [0.32, 1.73, 0.01], [7.31, 3.6, 0.29], [-0.1, 4.44, 22.55], [7.67, 7.64, 0.39], [0.33, 8.46, 22.94], [7.73, 11.6, 0.33], [0.19, 12.48, 23.0], [7.57, 15.77, 0.08], [0.07, 16.78, 22.88], [1.77, 19.88, 0.2], [2.83, 0.67, 22.97], [2.13, 4.27, 0.26], [3.29, 5.0, 22.6], [1.57, 7.4, 0.3], [2.36, 9.73, 21.54], [1.76, 11.62, 0.53], [2.89, 12.56, 22.99], [1.49, 14.75, 22.98], [3.01, 16.68, 22.89], [4.41, 19.92, 0.24], [5.64, 0.66, 22.92], [4.51, 3.78, 0.38], [6.07, 5.73, 0.18], [3.17, 9.55, 0.44], [5.98, 9.55, 0.02], [4.38, 11.6, 0.14], [5.87, 12.32, 22.56], [4.62, 15.63, 0.08], [5.81, 16.92, 22.61], [6.15, -0.82, 20.42], [6.05, 14.71, 20.44], [5.92, 9.85, 20.38], [5.83, 4.63, 20.53], [1.69, 17.09, 20.41], [1.72, 12.2, 20.11], [1.8, 7.1, 20.4], [1.35, 2.23, 20.61], [6.41, 18.18, 21.43], [6.56, 13.49, 21.38], [6.09, 8.53, 21.29], [6.87, 3.85, 21.57], [2.34, 15.92, 21.35], [2.2, 10.68, 20.13], [2.33, 6.0, 21.45], [1.42, 0.97, 21.67], [5.23, 15.69, 21.45], [5.42, 11.06, 21.35], [4.89, 5.3, 21.72], [5.48, 0.41, 21.19], [1.46, 12.82, 21.64], [1.16, 8.38, 21.2], [1.01, 3.58, 21.42], [0.73, 17.83, 21.5], [7.42, 1.66, 1.99], [0.36, 3.66, 2.02], [7.57, 5.66, 2.05], [0.38, 7.72, 2.26], [7.49, 9.68, 2.04], [0.29, 11.74, 2.31], [7.43, 13.75, 1.93], [0.33, 15.75, 1.97], [7.38, 17.82, 1.77], [0.27, 19.83, 2.04], [1.72, 1.56, 2.05], [3.12, 3.6, 2.24], [1.76, 5.71, 2.17], [3.2, 7.74, 2.05], [1.7, 9.74, 2.31], [3.27, 11.71, 2.25], [1.76, 13.72, 2.1], [3.18, 15.76, 1.94], [1.74, 17.78, 1.9], [3.13, 19.82, 2.12], [4.57, 1.62, 2.06], [6.01, 3.67, 2.19], [4.49, 5.68, 2.05], [6.01, 7.66, 2.07], [4.73, 9.72, 2.18], [6.05, 11.72, 2.06], [4.7, 13.74, 1.83], [6.06, 15.77, 1.98], [4.66, 17.8, 1.84], [6.0, 19.87, 2.05], [7.5, 3.64, 4.1], [0.32, 5.67, 4.13], [7.45, 7.68, 4.09], [0.29, 9.73, 4.2], [7.43, 11.78, 4.21], [0.3, 13.78, 4.12], [7.46, 15.78, 4.0], [0.27, 17.79, 3.92], [7.46, 19.83, 4.05], [0.28, 1.61, 4.06], [1.68, 3.64, 4.16], [3.17, 5.67, 4.14], [1.8, 7.71, 4.15], [3.22, 9.72, 4.18], [1.78, 11.74, 4.23], [3.22, 13.77, 4.09], [1.76, 15.77, 3.96], [3.18, 17.79, 3.94], [1.69, 19.83, 4.06], [3.14, 1.6, 4.12], [4.6, 3.63, 4.14], [6.06, 5.66, 4.07], [4.62, 7.67, 4.06], [6.08, 9.72, 4.13], [4.68, 11.74, 4.2], [6.03, 13.78, 4.05], [4.62, 15.8, 3.99], [6.04, 17.81, 3.96], [4.6, 19.83, 4.05], [6.04, 1.62, 4.08], [7.49, 5.69, 6.14], [0.32, 7.72, 6.15], [7.46, 9.74, 6.14], [0.3, 11.77, 6.23], [7.46, 13.8, 6.18], [0.36, 15.78, 6.05], [7.5, 17.79, 5.98], [0.29, 19.84, 6.09], [7.49, 1.61, 6.12], [0.31, 3.67, 6.19], [1.73, 5.72, 6.14], [3.22, 7.72, 6.12], [1.75, 9.76, 6.18], [3.22, 11.76, 6.2], [1.77, 13.74, 6.16], [3.14, 15.79, 6.05], [1.72, 17.83, 5.89], [3.14, 19.86, 6.06], [1.67, 1.62, 6.14], [3.14, 3.64, 6.12], [4.66, 5.64, 6.07], [6.05, 7.7, 6.1], [4.67, 9.74, 6.18], [6.06, 11.8, 6.24], [4.62, 13.79, 6.18], [6.03, 15.8, 6.06], [4.57, 17.84, 6.0], [6.04, 19.84, 6.05], [4.61, 1.64, 6.1], [6.08, 3.64, 6.14], [7.41, 7.71, 8.09], [0.28, 9.72, 8.14], [7.41, 11.83, 8.38], [0.37, 13.79, 8.16], [7.59, 15.82, 8.03], [0.36, 17.83, 7.97], [7.48, 19.86, 8.12], [0.28, 1.67, 8.19], [7.52, 3.69, 8.22], [0.32, 5.73, 8.17], [1.86, 7.75, 8.12], [3.23, 9.75, 8.13], [1.79, 11.79, 8.22], [3.22, 13.78, 8.21], [1.8, 15.77, 8.31], [3.08, 17.87, 7.96], [1.68, 19.9, 8.18], [3.14, 1.63, 8.07], [1.76, 3.7, 8.23], [3.25, 5.69, 8.0], [4.63, 7.73, 8.12], [6.09, 9.76, 8.15], [4.65, 11.77, 8.26], [5.98, 13.89, 8.27], [4.48, 15.85, 8.06], [6.03, 17.82, 7.96], [4.57, 19.86, 8.01], [6.06, 1.58, 8.11], [4.56, 3.63, 8.09], [6.06, 5.68, 8.08], [7.52, 9.64, 10.06], [0.31, 11.78, 10.36], [7.52, 13.88, 9.97], [0.24, 15.97, 10.29], [7.44, 17.9, 9.8], [0.12, -0.33, 10.36], [7.43, 1.73, 10.1], [0.42, 3.73, 10.75], [0.34, 7.6, 10.06], [1.09, 8.78, 11.91], [1.72, 9.81, 9.94], [3.24, 11.68, 10.33], [1.79, 13.71, 10.12], [3.29, 15.91, 10.43], [1.7, 17.9, 9.98], [3.25, -0.38, 10.18], [1.78, 1.7, 10.02], [3.28, 3.67, 10.51], [2.08, 5.7, 9.96], [3.2, 7.79, 10.43], [4.69, 9.73, 9.99], [6.04, 11.78, 10.6], [6.07, 15.91, 9.85], [5.98, 17.66, 11.68], [5.93, 19.8, 10.14], [5.52, 1.01, 12.01], [4.58, 1.64, 9.93], [5.95, 3.62, 10.05], [4.63, 5.74, 9.94], [6.04, 7.76, 10.23], [4.48, 17.21, 12.51], [4.52, 12.39, 11.63], [4.87, 6.88, 13.05], [4.43, 1.69, 13.18], [0.06, 15.33, 11.94], [0.35, 9.6, 13.19], [0.57, 4.06, 12.5], [0.23, -0.42, 12.29], [7.13, 17.34, 12.95], [7.57, 11.5, 11.77], [6.99, 5.48, 12.5], [7.08, 1.47, 12.66], [3.1, 14.58, 11.67], [2.7, 8.09, 12.3], [3.68, 4.11, 12.28], [2.71, 19.16, 12.96], [8.13, 16.14, 13.22], [8.01, 10.9, 13.26], [8.29, 5.09, 13.36], [8.21, 0.64, 13.4], [3.87, 13.53, 12.67], [3.73, 7.83, 13.56], [3.98, 3.14, 13.56], [3.93, 18.31, 13.53], [5.16, 19.34, 13.84], [5.05, 14.28, 13.51], [4.34, 9.24, 14.07], [5.2, 4.17, 14.06], [0.92, 17.13, 13.67], [0.28, 12.08, 13.96], [0.51, 6.42, 13.92], [0.74, 1.62, 14.0], [7.52, 15.1, 14.3], [6.65, 10.49, 14.0], [7.73, 4.4, 14.75], [7.58, -0.22, 14.64], [2.86, 12.72, 13.68], [2.93, 7.11, 14.75], [2.86, 3.07, 14.7], [3.34, 17.53, 14.85], [6.1, -0.65, 15.14], [6.05, 14.55, 14.77], [5.65, 9.65, 14.93], [6.24, 4.36, 15.33], [1.77, 17.28, 15.12], [1.71, 12.18, 14.73], [1.41, 6.86, 15.22], [1.69, 2.07, 15.22], [6.14, 18.23, 15.97], [6.2, 13.13, 15.53], [6.3, 8.32, 15.58], [6.06, 3.09, 16.27], [1.5, 15.87, 15.77], [1.99, 10.74, 15.43], [1.46, 5.65, 16.28], [2.25, 0.71, 15.87], [5.46, 15.65, 15.81], [5.25, 10.67, 16.1], [5.8, 5.72, 16.05], [5.43, 0.53, 16.0], [1.57, 13.25, 15.93], [0.95, 8.28, 15.88], [0.96, 2.95, 16.37], [1.18, 18.5, 15.97], [5.78, 16.9, 16.79], [5.7, 12.11, 16.68], [6.06, 7.18, 16.71], [5.63, 1.74, 17.03], [1.55, 14.61, 16.77], [1.53, 9.65, 16.55], [1.24, 4.32, 17.17], [1.74, -0.48, 16.83], [4.46, 17.12, 17.71], [4.37, 12.66, 17.4], [4.77, 7.54, 17.6], [4.23, 2.04, 17.77], [0.21, 14.65, 17.68], [0.34, 10.27, 17.47], [-0.12, 4.59, 18.03], [0.5, 0.02, 17.72], [7.1, 16.65, 17.68], [6.91, 11.95, 17.72], [7.4, 7.04, 17.62], [6.8, 1.35, 18.05], [2.89, 14.77, 17.65], [2.82, 9.29, 17.45], [2.58, 4.13, 18.09], [3.02, -0.92, 17.69], [8.17, 15.84, 18.57], [8.05, 11.13, 18.51], [7.95, 5.98, 18.7], [8.08, 0.71, 18.76], [3.84, 13.75, 18.45], [3.86, 8.57, 18.44], [3.62, 3.11, 18.81], [3.89, 18.34, 18.61], [5.21, 19.07, 19.15], [5.13, 14.41, 19.16], [4.8, 9.62, 19.22], [4.88, 3.86, 19.51], [0.83, 16.73, 19.08], [0.36, 12.27, 19.25], [0.64, 6.57, 19.44], [0.23, 1.93, 19.5], [7.43, 15.34, 19.9], [7.33, 10.2, 19.63], [6.73, 5.67, 19.72], [7.61, -0.41, 19.82], [2.92, 13.12, 19.59], [3.05, 7.7, 19.56], [2.81, 2.3, 19.94], [2.96, 17.92, 19.86], [5.22, 5.35, 12.36], [4.55, 17.84, 9.76], [1.33, 18.4, 12.24], [7.16, 5.64, 10.23], [0.36, 5.83, 10.33]], "top_of_the_easiest_route_A": [[7.41, 20.07, 0.19], [0.32, 1.73, 0.01], [7.31, 3.6, 0.29], [-0.1, 4.44, 22.55], [7.67, 7.64, 0.39], [0.33, 8.46, 22.94], [7.73, 11.6, 0.33], [0.19, 12.48, 23.0], [7.57, 15.77, 0.08], [0.07, 16.78, 22.88], [1.77, 19.88, 0.2], [2.83, 0.67, 22.97], [2.13, 4.27, 0.26], [3.29, 5.0, 22.6], [1.57, 7.4, 0.3], [2.36, 9.73, 21.54], [1.76, 11.62, 0.53], [2.89, 12.56, 22.99], [1.49, 14.75, 22.98], [3.01, 16.68, 22.89], [4.41, 19.92, 0.24], [5.64, 0.66, 22.92], [4.51, 3.78, 0.38], [6.07, 5.73, 0.18], [3.17, 9.55, 0.44], [5.98, 9.55, 0.02], [4.38, 11.6, 0.14], [5.87, 12.32, 22.56], [4.62, 15.63, 0.08], [5.81, 16.92, 22.61], [6.15, -0.82, 20.42], [6.05, 14.71, 20.44], [5.92, 9.85, 20.38], [5.83, 4.63, 20.53], [1.69, 17.09, 20.41], [1.72, 12.2, 20.11], [1.8, 7.1, 20.4], [1.35, 2.23, 20.61], [6.41, 18.18, 21.43], [6.56, 13.49, 21.38], [6.09, 8.53, 21.29], [6.87, 3.85, 21.57], [2.34, 15.92, 21.35], [2.2, 10.68, 20.13], [2.33, 6.0, 21.45], [1.42, 0.97, 21.67], [5.23, 15.69, 21.45], [5.42, 11.06, 21.35], [4.89, 5.3, 21.72], [5.48, 0.41, 21.19], [1.46, 12.82, 21.64], [1.16, 8.38, 21.2], [1.01, 3.58, 21.42], [0.73, 17.83, 21.5], [7.42, 1.65, 1.99], [0.36, 3.66, 2.03], [7.55, 5.66, 2.07], [0.37, 7.71, 2.27], [7.48, 9.67, 2.06], [0.29, 11.72, 2.32], [7.43, 13.74, 1.92], [0.32, 15.74, 1.97], [7.37, 17.82, 1.77], [0.26, 19.82, 2.04], [1.72, 1.56, 2.05], [3.11, 3.6, 2.24], [1.75, 5.71, 2.18], [3.19, 7.74, 2.06], [1.7, 9.73, 2.33], [3.27, 11.69, 2.25], [1.75, 13.72, 2.09], [3.18, 15.75, 1.94], [1.73, 17.77, 1.9], [3.12, 19.82, 2.11], [4.56, 1.62, 2.06], [6.0, 3.67, 2.2], [4.49, 5.68, 2.06], [6.01, 7.66, 2.09], [4.72, 9.71, 2.2], [6.05, 11.71, 2.06], [4.7, 13.73, 1.83], [6.06, 15.76, 1.98], [4.66, 17.79, 1.84], [6.0, 19.87, 2.05], [7.48, 3.64, 4.1], [0.3, 5.67, 4.15], [7.44, 7.66, 4.12], [0.29, 9.71, 4.24], [7.43, 11.76, 4.22], [0.3, 13.76, 4.11], [7.46, 15.76, 4.02], [0.26, 17.78, 3.92], [7.45, 19.82, 4.04], [0.27, 1.61, 4.07], [1.67, 3.64, 4.17], [3.16, 5.66, 4.16], [1.78, 7.7, 4.2], [3.21, 9.71, 4.22], [1.77, 11.72, 4.24], [3.21, 13.76, 4.08], [1.75, 15.76, 3.95], [3.18, 17.78, 3.94], [1.68, 19.82, 4.06], [3.13, 1.59, 4.12], [4.58, 3.62, 4.15], [6.02, 5.65, 4.1], [4.61, 7.67, 4.08], [6.08, 9.7, 4.16], [4.67, 11.73, 4.2], [6.04, 13.76, 4.04], [4.62, 15.78, 4.0], [6.03, 17.79, 3.96], [4.59, 19.81, 4.04], [6.02, 1.61, 4.09], [7.44, 5.67, 6.15], [0.27, 7.7, 6.2], [7.46, 9.74, 6.21], [0.3, 11.74, 6.24], [7.47, 13.78, 6.17], [0.36, 15.77, 6.05], [7.48, 17.77, 5.99], [0.27, 19.82, 6.08], [7.46, 1.61, 6.13], [0.28, 3.66, 6.18], [1.71, 5.71, 6.16], [3.23, 7.69, 6.18], [1.74, 9.72, 6.26], [3.22, 11.73, 6.21], [1.77, 13.72, 6.16], [3.13, 15.78, 6.04], [1.71, 17.82, 5.9], [3.12, 19.84, 6.05], [1.66, 1.61, 6.15], [3.11, 3.64, 6.15], [4.61, 5.63, 6.13], [6.02, 7.68, 6.14], [4.67, 9.74, 6.21], [6.06, 11.78, 6.24], [4.61, 13.78, 6.14], [6.03, 15.78, 6.05], [4.56, 17.81, 5.99], [6.02, 19.82, 6.04], [4.57, 1.63, 6.11], [6.04, 3.62, 6.15], [7.25, 7.58, 8.22], [0.23, 9.69, 8.25], [7.44, 11.82, 8.32], [0.39, 13.76, 8.16], [7.59, 15.78, 8.04], [0.34, 17.79, 7.97], [7.44, 19.8, 8.1], [0.24, 1.59, 8.17], [7.51, 3.63, 8.24], [0.29, 5.73, 8.16], [1.83, 7.73, 8.12], [3.3, 9.69, 8.2], [1.81, 11.72, 8.24], [3.22, 13.74, 8.2], [1.79, 15.74, 8.31], [3.07, 17.83, 7.95], [1.67, 19.84, 8.14], [3.11, 1.58, 8.08], [1.67, 3.63, 8.26], [3.14, 5.65, 8.11], [4.66, 7.61, 8.26], [6.1, 9.76, 8.18], [4.65, 11.74, 8.26], [5.96, 13.86, 8.23], [4.47, 15.82, 8.03], [6.02, 17.77, 7.95], [4.57, 19.81, 8.01], [6.01, 1.56, 8.08], [4.5, 3.59, 8.15], [6.0, 5.55, 8.12], [7.4, 9.85, 10.4], [0.38, 11.83, 10.33], [7.49, 13.85, 9.94], [0.25, 15.91, 10.3], [7.43, 17.83, 9.8], [0.06, -0.4, 10.36], [7.31, 1.6, 10.05], [0.26, 3.52, 10.53], [0.3, 7.74, 10.0], [1.16, 8.73, 11.92], [1.79, 9.76, 9.96], [3.26, 11.59, 10.34], [1.83, 13.71, 10.11], [3.29, 15.86, 10.4], [1.68, 17.86, 9.98], [3.25, -0.46, 10.18], [1.71, 1.53, 10.0], [3.11, 3.52, 10.4], [1.74, 5.61, 9.99], [3.06, 7.62, 10.32], [4.81, 9.44, 10.1], [5.98, 11.91, 10.44], [6.05, 15.86, 9.85], [5.95, 17.57, 11.69], [5.91, 19.73, 10.16], [5.52, 0.92, 12.02], [4.58, 1.57, 9.94], [5.94, 3.6, 10.13], [4.52, 5.56, 10.03], [5.96, 7.12, 11.21], [4.49, 17.17, 12.59], [4.54, 12.34, 11.62], [4.96, 6.83, 12.89], [4.37, 1.6, 13.16], [0.13, 15.33, 11.98], [0.49, 9.54, 13.26], [0.41, 4.34, 12.12], [0.22, -0.43, 12.31], [7.14, 17.32, 12.93], [7.78, 11.38, 11.74], [7.4, 6.4, 12.01], [7.01, 1.43, 12.76], [3.13, 14.54, 11.65], [2.75, 8.0, 12.31], [3.18, 3.87, 12.31], [2.75, 19.17, 12.92], [8.16, 16.14, 13.23], [8.16, 10.84, 13.26], [8.3, 5.47, 13.0], [8.2, 0.61, 13.42], [3.91, 13.5, 12.65], [3.81, 7.82, 13.52], [3.8, 2.99, 13.54], [3.95, 18.32, 13.55], [5.2, 19.35, 13.83], [5.1, 14.26, 13.48], [4.46, 9.21, 13.98], [4.95, 4.22, 13.84], [0.94, 17.16, 13.69], [0.35, 12.06, 13.97], [0.71, 6.5, 13.82], [0.72, 1.66, 13.97], [7.54, 15.11, 14.32], [6.77, 10.46, 13.97], [7.45, 4.74, 14.2], [7.64, -0.26, 14.68], [2.93, 12.71, 13.71], [3.1, 7.02, 14.73], [2.86, 2.96, 14.83], [3.33, 17.62, 14.9], [6.14, -0.64, 15.14], [6.07, 14.57, 14.76], [5.73, 9.66, 14.89], [6.12, 4.46, 15.03], [1.78, 17.27, 15.14], [1.78, 12.17, 14.74], [1.54, 6.84, 15.17], [1.62, 2.01, 15.26], [6.13, 18.26, 16.0], [6.2, 13.16, 15.54], [6.33, 8.31, 15.56], [6.12, 3.13, 15.93], [1.57, 15.81, 15.71], [2.06, 10.72, 15.43], [1.46, 5.59, 16.18], [2.15, 0.63, 15.86], [5.45, 15.67, 15.77], [5.27, 10.69, 16.03], [5.71, 5.74, 15.92], [5.46, 0.57, 15.95], [1.6, 13.21, 15.96], [1.09, 8.24, 15.86], [0.87, 2.93, 16.36], [1.14, 18.4, 16.07], [5.77, 16.9, 16.78], [5.72, 12.11, 16.66], [6.04, 7.15, 16.66], [5.7, 1.86, 16.87], [1.58, 14.6, 16.76], [1.58, 9.64, 16.55], [1.23, 4.31, 17.14], [1.7, -0.54, 16.87], [4.45, 17.12, 17.7], [4.4, 12.62, 17.42], [4.77, 7.52, 17.58], [4.32, 2.19, 17.64], [0.24, 14.67, 17.66], [0.37, 10.22, 17.46], [-0.11, 4.6, 18.01], [0.48, 0.02, 17.74], [7.1, 16.63, 17.66], [6.94, 11.9, 17.67], [7.38, 6.98, 17.56], [6.87, 1.52, 17.92], [2.92, 14.76, 17.64], [2.86, 9.3, 17.46], [2.58, 4.14, 18.05], [3.01, -0.91, 17.71], [8.17, 15.84, 18.56], [8.07, 11.1, 18.5], [7.95, 5.97, 18.69], [8.05, 0.78, 18.72], [3.86, 13.73, 18.45], [3.87, 8.54, 18.45], [3.63, 3.12, 18.76], [3.89, 18.34, 18.61], [5.21, 19.06, 19.16], [5.14, 14.4, 19.15], [4.82, 9.6, 19.21], [4.86, 3.87, 19.51], [0.82, 16.74, 19.08], [0.38, 12.25, 19.22], [0.64, 6.59, 19.42], [0.21, 1.96, 19.51], [7.43, 15.33, 19.88], [7.33, 10.19, 19.61], [6.73, 5.67, 19.7], [7.56, -0.34, 19.76], [2.92, 13.11, 19.59], [3.05, 7.67, 19.55], [2.79, 2.29, 19.86], [2.96, 17.92, 19.86], [4.43, 5.19, 12.25], [4.54, 17.78, 9.75], [1.35, 18.4, 12.24], [7.46, 5.54, 10.01], [6.48, 8.42, 9.78]]}, "notes_on_the_results": {"doubts": ["For C as an interstitial, at the interface: its lowest form also has Al of the clean cell over 0.7 Å from any site, as when the guest pushes an atom aside or takes its place, or the other material flexes."]}, "run_times": ["search for forms and paths on the learned potential PET-MAD (321 atoms): 32,345 s on 16 vCPUs (AMD EPYC).", "r²SCAN relaxations of forms, paths and saddles in the DFT code, 62 runs (321 atoms): 208 to 5,535 s each on 16 vCPUs (AMD EPYC, AMD EPYC 9755, Intel Xeon, Intel Xeon 6975P-C, Intel Xeon Platinum 8259CL, Intel Xeon Platinum 8488C).", "search for forms and paths on the learned potential PET-MAD, 14 runs (129 to 321 atoms): 3 to 5,174 s each on 8 vCPUs (AMD EPYC, Intel Xeon).", "r²SCAN single point, with a search for lower electronic states, in the DFT code, 14 runs (321 atoms): 98 to 133 s each on one H100.", "PBEsol stresses of the perfect crystal, for its lattice, in the DFT code (2 atoms): 5 s on 16 vCPUs (AMD EPYC).", "PBEsol single point, with a search for lower electronic states, in the DFT code, 5 runs (129 to 321 atoms): 23 to 45 s each on one H100.", "RPBE stresses of the perfect crystal, for its lattice, in the DFT code (2 atoms): 7 s on 16 vCPUs (AMD EPYC).", "RPBE single point, with a search for lower electronic states, in the DFT code, 5 runs (129 to 321 atoms): 25 to 48 s each on one H100.", "r²SCAN single point, with a search for lower electronic states, in the DFT code, 2 runs (128 to 320 atoms): 32 to 96 s each on one H200.", "PBEsol single point, with a search for lower electronic states, in the DFT code, 2 runs (128 to 320 atoms): 19 to 37 s each on one H200.", "RPBE single point, with a search for lower electronic states, in the DFT code, 2 runs (128 to 320 atoms): 20 to 40 s each on one H200.", "r²SCAN relaxations of forms, paths and saddles in the DFT code, 3 runs (129 atoms): 239 to 408 s each on 8 vCPUs (AMD EPYC, Intel Xeon).", "r²SCAN single point, with a search for lower electronic states, in the DFT code, 3 runs (129 atoms): 390 to 540 s each on 16 vCPUs (AMD EPYC, Intel Xeon)."]}